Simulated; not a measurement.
{"material": "Pm-3m SrTiO₃(110) on R3c BiFeO₃(11-20)", "family": "junctions of semiconductors and insulators", "design": {"substrate": "BiFeO3", "film": "SrTiO3", "fit": 1}, "method": "One abrupt interface between two stoichiometric slabs in vacuum, at 0 K, with the film strained to the substrate. Indices are on the axes of each space group's standard setting. Each crystal was relaxed beforehand in r²SCAN+rVV10 in VASP. The learned potential PET-MAD ranked its faces and endings, and with D3 chose the arrangement, and but for magnetic metals and some other magnets set the film's thinning and inner displacements and each slab's far face, which DFT holds as they are. r²SCAN+rVV10 in our DFT code (PAW, 480 eV, dipole correction) relaxed up to 6 Å on each side of the interface, and the same atoms of each slab alone, for up to three pairs of endings. The values are those of the pair with the highest work of separation less the cost of its two cuts, which is the potential's less what the bare slabs gain in DFT. Band edges are those of the unstrained bulk crystals in HSE06, plus any spin–orbit shift from r²SCAN in VASP, lined up by the atoms' potentials in each slab's middle, and followed to the interface along any field there.", "check_against_measurements": {"summary": "The valence offsets were compared with published measurements on 103 pairs, whatever face was measured, and the conduction offsets on 40, many of them derived from measured gaps. They were 0.91 and 0.93 eV off (root mean square). Half of the valence offsets were within 0.38 eV, but 19 missed by over 1 eV, and the worst by 3.9 eV. Sorted afterwards, those with a face that is said to be made neutral by a partly filled plane, or with a warning of a field, did no better than predicting no change, and those with a gap of over 6 eV were about 1.2 eV off. The work and the dipole are unchecked. About a fifth of the library was added after this comparison: most of its magnets, ordered alloys and semimetals, every crystal of over 24 atoms, and those with Pr, Nd or a noble gas.", "properties": {"valence offset": {"bar": "missed, with a mean error in a change of 0.92 eV, against a bar of 0.35 and 1.76 for predicting no change", "least_change_taken_as_resolved": "0.95 eV"}, "conduction offset": {"bar": "missed, with a mean error in a change of 0.70 eV, against a bar of 0.35 and 1.42 for predicting no change", "least_change_taken_as_resolved": "0.95 eV"}}}, "known_limit": "Our DFT code often warns that a k-mesh, which is shifted off Γ, lacks the crystal's symmetry. For 107 bulk crystals with that warning, the HSE06 gaps were within 0.1 eV of VASP's. Its effect on the slabs is untested.", "warnings": ["HSE06 can miss a magnet's gap by over 1 eV. It makes those of iron(III)'s and chromium(III)'s oxides too wide, and those of manganese(II)'s compounds too narrow.", "Nothing tests how far the two crystals would react in time, or whether this interface could be grown. Other faces, endings or oxygen contents can give very different values."], "caution": "Some of these results are doubtful; see the notes after them.", "substrate": {"formula": "BiFeO3", "space_group": "R3c", "lattice_lengths_A": [5.558, 5.558, 13.717], "face": "(11-20)", "cells_in_the_ending": 1, "outer_planes_before_relaxing": "O₂, O at 0.9 Å, Bi₂Fe₂ at 1.3 Å, O at 1.7 Å (the cut goes through a plane of O₃, and leaves it partly filled, with O₂)", "on_the_relaxed_bare_face": "each element's outermost atom lies at a depth of 0.0 Å for O, 0.9 Å for Bi and 1.1 Å for Fe", "space_group_note": "The group is that without the spins. The cell was relaxed in a magnetic order of lower symmetry.", "hse06_gap_eV": 3.38, "r2scan_rvv10_gap_without_spin_orbit_coupling_eV": 1.89, "spin_orbit_coupling_included": false, "bare_ionisation_energy_eV": 7.19, "bare_electron_affinity_eV": 3.81}, "film": {"formula": "SrTiO3", "space_group": "Pm-3m", "lattice_lengths_A": [3.902, 3.902, 3.902], "face": "(110)", "cells_in_the_ending": 1, "outer_planes_before_relaxing": "O, SrTiO at 1.4 Å, O₂ at 2.8 Å (the cut goes through a plane of O₂, and leaves it partly filled, with O)", "on_the_relaxed_bare_face": "each element's outermost atom lies at a depth of 0.0 Å for O, 1.0 Å for Sr and 1.0 Å for Ti", "note": "The lattice lengths are the unstrained crystal's, and the bare levels the strained film's.", "hse06_gap_eV": 3.34, "r2scan_rvv10_gap_without_spin_orbit_coupling_eV": 2.27, "spin_orbit_coupling_included": true, "bare_ionisation_energy_eV": 7.07, "bare_electron_affinity_eV": 3.74}, "fit": "2 cells of SrTiO₃(110) on 1 of BiFeO₃(11-20), with [1-10] along [1-10-1], in 44.0 Å² and 140 atoms; the film is strained by +1.5% and +0.7% in the plane and −0.5% along its normal", "values": {"valence_offset_eV": -0.36, "conduction_offset_eV": -0.4, "work_of_separation_J_per_m2": 2.69, "shortest_distance_across_A": 1.91, "interface_dipole_eV": -0.47, "alignment": "staggered (type II), with the lower conduction edge in SrTiO₃ and the higher valence edge in BiFeO₃"}, "standard_errors": {"work_of_separation_J_per_m2": 0.03, "valence_offset_eV": 0.04, "conduction_offset_eV": 0.04, "interface_dipole_eV": 0.08, "shortest_distance_across_A": 0.01}, "definitions": {"valence_offset_eV": "The film's valence edge less the substrate's.", "conduction_offset_eV": "The film's conduction edge less the substrate's.", "work_of_separation_J_per_m2": "The energy to part the interface into two relaxed slabs, with the film still strained.", "shortest_distance_across_A": "The shortest distance between an atom of the substrate and one of the film.", "interface_dipole_eV": "How far joining raises the film's levels against the substrate's, from where a common vacuum level puts them.", "standard_errors": "Rough allowances for tied endings, a field in a slab, charge in r²SCAN's bands or a semimetal's gap on the k-mesh. They aren't statistical, and leave out the method's own error."}, "search": ["the learned potential PET-MAD, with D3's dispersion, relaxed 48 placings of 3 pairs of endings, and has a work of separation of 2.72 J/m² for this one", "BiFeO₃ ends, before relaxing and in one cell of its face, in O₂, O at 0.9 Å, Bi₂Fe₂ at 1.3 Å, O at 1.7 Å (the cut goes through a plane of O₃, and leaves it partly filled, with O₂)", "SrTiO₃ ends, before relaxing and in one cell of its face, in O, SrTiO at 1.4 Å, O₂ at 2.8 Å (the cut goes through a plane of O₂, and leaves it partly filled, with O)", "the potential has no spin, and was given Ga in place of Fe"], "other_endings": ["in the same DFT with BiFeO₃ ending in O, O at 0.4 Å, O at 1.1 Å, Bi₂Fe₂ at 1.5 Å (the cut goes through a plane of O₃, and leaves it partly filled, with O), which ranks 0.07 J/m² behind: valence offset −0.30 eV, conduction offset −0.34 eV, dipole −0.54 eV and work of separation 2.68 J/m², with a bare ionisation energy of 7.32 eV for BiFeO₃ and O–Fe nearest across (its joined cell's furthest atom, of O, moved 0.25 Å)", "in the same DFT with BiFeO₃ ending in O, O at 0.4 Å, O at 1.3 Å, Bi₂Fe₂ at 1.7 Å (the cut goes through a plane of O₂, and leaves it partly filled, with O), which ranks 0.10 J/m² behind: valence offset −0.45 eV, conduction offset −0.49 eV, dipole −0.64 eV and work of separation 2.62 J/m², with a bare ionisation energy of 7.26 eV for BiFeO₃ and Ti–O nearest across (its joined cell's furthest atom, of O, moved 0.35 Å)", "another pair of endings ties with the first, in this ranking or in the potential's alone, so its values could have come first"], "bonding": "shortest distance across 1.91 Å (O–Fe, the film's atom first); contacts within 1.17 times their covalent radii and 0.7 Å of both atoms' shortest: O–Fe 4.5 per nm² at 1.91–1.92 Å, Ti–O 4.5 per nm² at 1.95 Å, Sr–O 4.5 per nm² at 2.51–2.52 Å", "magnetism": ["bulk BiFeO₃ is antiferromagnetic, with 4.0 µB on Fe, which came lowest from 6 collinear starts in VASP's r²SCAN before it was relaxed, by 89 meV for each magnetic atom; longer and non-collinear orders weren't tried, and the real crystal's may differ", "in our DFT code's spheres, which differ from VASP's, its magnetic atoms nearest the interface have 3.7 to 3.8 µB on Fe, against 3.6 µB on Fe at the bare face; inside the slab they have 3.7 µB on Fe", "BiFeO₃'s cells are counted as magnetic ones, and its slab's moments needn't cancel", "BiFeO₃'s edges leave out spin–orbit coupling", "with spins started as in the bulk, the joined cell has 0.0 µB, and its parts 0.0"], "moments_of_the_structures_atoms_bohr_magnetons": [-0.19, 0.23, -0.17, -0.0, -0.0, 3.45, -3.48, 0.03, 0.17, 0.08, 0.02, -0.05, -0.08, -0.0, 0.0, 3.66, -3.72, 0.06, 0.07, 0.04, -0.07, -0.06, -0.06, -0.0, -0.0, 3.74, -3.74, 0.06, 0.06, 0.06, -0.06, -0.06, -0.07, -0.0, 0.0, 3.74, -3.74, 0.06, 0.06, 0.06, -0.06, -0.06, -0.06, -0.0, 0.0, 3.74, -3.73, 0.06, 0.06, 0.06, -0.07, -0.07, -0.07, -0.0, 0.0, 3.74, -3.74, 0.06, 0.07, 0.07, -0.07, -0.08, -0.04, -0.0, 0.0, 3.75, -3.74, 0.06, -0.06, 0.06, -0.0, 0.0, 0.0, -0.0, 0.0, -0.0, -0.0, 0.0, -0.0, 0.0, 0.0, -0.0, 0.0, -0.0, 0.0, 0.0, -0.0, 0.0, 0.0, 0.0, 0.0, -0.0, 0.0, 0.0, 0.0, 0.0, -0.0, 0.0, -0.0, 0.0, 0.0, 0.0, 0.02, 0.0, 0.14, -0.0, 0.0, -0.0, -0.0, -0.0, -0.0, -0.0, -0.0, -0.0, -0.0, -0.0, 0.0, -0.0, -0.0, -0.0, -0.0, -0.0, -0.0, 0.0, -0.0, -0.0, -0.0, -0.0, 0.0, -0.0, -0.0, 0.0, -0.0, 0.0, -0.01, -0.0, -0.0, -0.02, 0.0, -0.15], "structure": {"cell_A": [[5.586, 0.0, 0.0], [0.056, 7.88, 0.0], [0.0, 0.0, 51.2]], "symbols": "O O O Bi Bi Fe Fe O O O O O O Bi Bi Fe Fe O O O O O O Bi Bi Fe Fe O O O O O O Bi Bi Fe Fe O O O O O O Bi Bi Fe Fe O O O O O O Bi Bi Fe Fe O O O O O O Bi Bi Fe Fe O O O O Sr Ti O O O Sr Ti O O O Sr Ti O O O Sr Ti O O O Sr Ti O O O Sr Ti O O O Sr Ti O O O Sr Ti O O O Sr Ti O O O Sr Ti O O O Sr Ti O O O Sr Ti O O O Sr Ti O O O Sr Ti O O", "substrate_atoms": 70, "positions_from_the_learned_potential_A": [[3.67, 6.38, 6.78], [1.52, 2.33, 6.62], [0.54, 4.79, 7.1], [2.46, 4.11, 7.47], [2.62, 0.01, 7.91], [0.3, 2.05, 7.91], [5.26, 6.23, 7.68], [0.27, 0.14, 7.9], [2.01, 6.15, 9.05], [4.52, 2.69, 8.95], [1.66, 2.66, 9.27], [4.8, 6.05, 9.51], [3.37, 0.37, 10.15], [0.06, 7.84, 10.57], [0.07, 3.96, 10.53], [3.12, 6.07, 10.55], [3.11, 2.25, 10.5], [3.37, 4.19, 10.92], [4.91, 2.11, 11.65], [1.76, 6.56, 11.85], [4.55, 6.59, 12.03], [2.11, 2.11, 12.18], [0.61, 4.24, 12.92], [2.86, 3.97, 13.3], [2.83, 0.03, 13.3], [0.33, 2.19, 13.3], [0.36, 6.13, 13.3], [0.58, 0.3, 13.69], [2.14, 6.05, 14.43], [4.52, 2.65, 14.57], [1.73, 2.65, 14.81], [4.93, 6.05, 14.96], [3.37, 0.3, 15.7], [0.04, 0.03, 16.08], [0.07, 3.97, 16.08], [3.15, 6.13, 16.08], [3.13, 2.19, 16.08], [3.4, 4.24, 16.46], [4.9, 2.11, 17.21], [1.76, 6.59, 17.35], [4.55, 6.59, 17.59], [2.11, 2.11, 17.74], [0.61, 4.24, 18.48], [2.86, 3.97, 18.86], [2.83, 0.03, 18.86], [0.33, 2.19, 18.86], [0.36, 6.13, 18.86], [0.58, 0.3, 19.24], [2.14, 6.05, 19.98], [4.54, 2.62, 20.13], [1.73, 2.62, 20.33], [4.91, 6.06, 20.47], [3.39, 0.3, 21.29], [0.04, 0.02, 21.63], [0.08, 3.96, 21.62], [3.19, 6.11, 21.6], [3.15, 2.19, 21.58], [3.4, 4.22, 21.96], [4.89, 2.14, 22.73], [1.81, 6.5, 22.89], [4.57, 6.52, 23.05], [2.11, 2.11, 23.2], [0.58, 4.21, 24.08], [2.83, 3.9, 24.33], [2.78, 0.01, 24.32], [0.29, 2.17, 24.37], [0.32, 6.14, 24.37], [0.58, 0.28, 24.59], [1.95, 6.08, 25.57], [1.71, 2.5, 25.77], [4.83, 2.22, 44.58], [0.42, 0.25, 43.51], [3.43, 2.23, 43.54], [2.98, 0.25, 43.64], [1.55, 2.22, 42.29], [4.36, 2.22, 42.0], [3.17, 0.26, 40.75], [0.42, 2.22, 40.79], [0.33, 0.25, 40.78], [4.55, 2.22, 39.41], [1.76, 2.22, 39.41], [0.34, 0.25, 38.04], [3.15, 2.22, 38.04], [3.14, 0.25, 38.04], [1.76, 2.22, 36.67], [4.55, 2.22, 36.67], [3.14, 0.25, 35.29], [0.36, 2.22, 35.29], [0.34, 0.25, 35.29], [4.55, 2.22, 33.92], [1.76, 2.22, 33.92], [0.34, 0.25, 32.55], [3.15, 2.22, 32.55], [3.14, 0.25, 32.55], [1.71, 2.26, 31.21], [4.51, 2.23, 31.16], [3.13, 0.25, 29.82], [0.38, 2.23, 29.82], [0.37, 0.25, 29.89], [4.58, 2.13, 28.39], [1.78, 2.18, 28.49], [0.34, 0.21, 27.12], [3.17, 2.15, 27.07], [3.06, 0.29, 26.97], [4.45, 2.38, 25.62], [4.85, 6.16, 44.58], [0.45, 4.19, 43.51], [3.46, 6.17, 43.54], [3.01, 4.19, 43.64], [1.57, 6.16, 42.29], [4.39, 6.16, 42.0], [3.2, 4.2, 40.75], [0.45, 6.16, 40.79], [0.36, 4.19, 40.78], [4.58, 6.16, 39.41], [1.78, 6.16, 39.41], [0.37, 4.19, 38.04], [3.18, 6.16, 38.04], [3.17, 4.19, 38.04], [1.78, 6.16, 36.67], [4.58, 6.16, 36.67], [3.17, 4.19, 35.29], [0.39, 6.16, 35.29], [0.37, 4.19, 35.29], [4.58, 6.16, 33.92], [1.78, 6.16, 33.92], [0.37, 4.19, 32.55], [3.18, 6.16, 32.55], [3.17, 4.19, 32.55], [1.81, 6.13, 31.15], [4.6, 6.15, 31.23], [3.17, 4.2, 29.84], [0.39, 6.2, 29.81], [0.32, 4.18, 29.76], [4.48, 6.29, 28.54], [1.68, 6.2, 28.38], [0.36, 4.17, 27.12], [3.25, 6.06, 27.06], [3.2, 4.22, 27.26], [4.72, 6.09, 25.87]], "relaxed_positions_A": [[3.67, 6.38, 6.78], [1.52, 2.33, 6.62], [0.54, 4.79, 7.1], [2.46, 4.11, 7.47], [2.62, 0.01, 7.91], [0.3, 2.05, 7.91], [5.26, 6.23, 7.68], [0.27, 0.14, 7.9], [2.01, 6.15, 9.05], [4.52, 2.69, 8.95], [1.66, 2.66, 9.27], [4.8, 6.05, 9.51], [3.37, 0.37, 10.15], [0.06, 7.84, 10.57], [0.07, 3.96, 10.53], [3.12, 6.07, 10.55], [3.11, 2.25, 10.5], [3.37, 4.19, 10.92], [4.91, 2.11, 11.65], [1.76, 6.56, 11.85], [4.55, 6.59, 12.03], [2.11, 2.11, 12.18], [0.61, 4.24, 12.92], [2.86, 3.97, 13.3], [2.83, 0.03, 13.3], [0.33, 2.19, 13.3], [0.36, 6.13, 13.3], [0.58, 0.3, 13.69], [2.14, 6.05, 14.43], [4.52, 2.65, 14.57], [1.73, 2.65, 14.81], [4.93, 6.05, 14.96], [3.37, 0.3, 15.7], [0.04, 0.03, 16.08], [0.07, 3.97, 16.08], [3.15, 6.13, 16.08], [3.13, 2.19, 16.08], [3.4, 4.24, 16.46], [4.9, 2.11, 17.21], [1.76, 6.59, 17.35], [4.55, 6.59, 17.59], [2.11, 2.11, 17.74], [0.61, 4.24, 18.48], [2.86, 3.97, 18.86], [2.83, 0.03, 18.86], [0.33, 2.19, 18.86], [0.36, 6.13, 18.86], [0.58, 0.3, 19.24], [2.14, 6.05, 19.98], [4.53, 2.67, 20.13], [1.73, 2.65, 20.36], [4.93, 6.03, 20.51], [3.4, 0.3, 21.24], [0.04, 0.01, 21.64], [0.06, 3.96, 21.64], [3.16, 6.11, 21.63], [3.14, 2.18, 21.62], [3.41, 4.22, 22.03], [4.92, 2.09, 22.73], [1.79, 6.55, 22.94], [4.56, 6.58, 23.1], [2.13, 2.08, 23.28], [0.58, 4.21, 24.09], [2.82, 3.91, 24.4], [2.78, 0.01, 24.4], [0.27, 2.17, 24.42], [0.28, 6.15, 24.44], [0.6, 0.29, 24.71], [2.0, 6.05, 25.64], [1.73, 2.56, 25.87], [4.82, 2.23, 44.67], [0.41, 0.26, 43.6], [3.42, 2.24, 43.63], [2.97, 0.26, 43.73], [1.54, 2.23, 42.38], [4.35, 2.23, 42.09], [3.16, 0.27, 40.84], [0.41, 2.23, 40.88], [0.32, 0.26, 40.87], [4.54, 2.23, 39.5], [1.75, 2.23, 39.5], [0.34, 0.26, 38.13], [3.14, 2.23, 38.13], [3.13, 0.26, 38.13], [1.75, 2.23, 36.76], [4.54, 2.23, 36.76], [3.13, 0.26, 35.38], [0.35, 2.23, 35.38], [0.34, 0.26, 35.38], [4.54, 2.23, 34.01], [1.75, 2.23, 34.01], [0.34, 0.26, 32.64], [3.14, 2.23, 32.64], [3.13, 0.26, 32.64], [1.72, 2.28, 31.3], [4.5, 2.25, 31.24], [3.11, 0.24, 29.92], [0.36, 2.17, 29.9], [0.38, 0.29, 29.98], [4.6, 2.14, 28.47], [1.79, 2.2, 28.58], [0.3, 0.2, 27.21], [3.14, 2.17, 27.16], [3.05, 0.31, 27.02], [4.44, 2.41, 25.7], [4.85, 6.17, 44.67], [0.44, 4.2, 43.6], [3.45, 6.18, 43.63], [3.0, 4.2, 43.73], [1.56, 6.17, 42.38], [4.38, 6.17, 42.09], [3.19, 4.21, 40.84], [0.44, 6.17, 40.88], [0.35, 4.2, 40.87], [4.57, 6.17, 39.5], [1.77, 6.17, 39.5], [0.36, 4.2, 38.13], [3.17, 6.17, 38.13], [3.16, 4.2, 38.13], [1.77, 6.17, 36.76], [4.57, 6.17, 36.76], [3.16, 4.2, 35.38], [0.38, 6.17, 35.38], [0.36, 4.2, 35.38], [4.57, 6.17, 34.01], [1.77, 6.17, 34.01], [0.36, 4.2, 32.64], [3.17, 6.17, 32.64], [3.16, 4.2, 32.64], [1.81, 6.15, 31.24], [4.61, 6.17, 31.32], [3.15, 4.18, 29.94], [0.37, 6.13, 29.89], [0.32, 4.22, 29.84], [4.5, 6.33, 28.62], [1.69, 6.23, 28.45], [0.33, 4.16, 27.2], [3.21, 6.06, 27.17], [3.23, 4.24, 27.37], [4.73, 6.1, 25.96]], "largest_force_eV_per_A": 0.125}, "notes_on_the_results": {"warnings": ["BiFeO₃'s bare levels, and so the dipole, are those of its partly filled plane, and may be far from a real surface's. So may the line-up, where the crystals hardly bond.", "SrTiO₃'s bare levels, and so the dipole, are those of its partly filled plane, and may be far from a real surface's. So may the line-up, where the crystals hardly bond.", "The joined cell has rearranged, moving an atom of O in BiFeO₃ by 2.8 Å, and another search could end elsewhere."]}, "run_times": ["structure search with the learned potential PET-MAD and D3 (140 atoms): 377 s on 16 vCPUs (Intel Xeon).", "r²SCAN+rVV10 potentials and edges of a bulk crystal in our DFT code, 2 runs (5 to 10 atoms): 4 to 40 s each on 16 vCPUs (AMD EPYC).", "HSE06 band edges of a bulk crystal in our DFT code, 2 runs (5 to 10 atoms): 5 to 28 s each on 16 vCPUs (AMD EPYC, Intel Xeon).", "r²SCAN+rVV10 relaxation of a slab in our DFT code, 7 runs (70 to 140 atoms): 91 to 1,855 s each on 16 vCPUs (AMD EPYC, Intel Xeon).", "r²SCAN+rVV10 single point of a slab in our DFT code, 3 runs (140 atoms): 190 to 266 s each on 60 vCPUs (Intel Xeon).", "r²SCAN+rVV10 single point of a slab in our DFT code, 4 runs (70 atoms): 37 to 160 s each on 16 vCPUs (AMD EPYC, Intel Xeon)."]}